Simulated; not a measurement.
{"formula": "Ga2SbS4", "space_group": "P4/nnc", "property": "band gap", "method": {"name": "HSE06, without phonons or spin–orbit coupling, but for the values that name the coupling", "program": "dft", "known_error": "In our tests on 150 semiconductors to which it gave 1 to 4 eV, HSE06 missed the measured gap by 0.3 eV on average, and was up to about 1 eV too narrow in ionic ones."}, "notes": ["HSE06's band edges were sought on its k-mesh, at points where the ground state's bands lie at or near their edges, and where its own levels pointed to a narrower gap. So a place that symmetry doesn't fix is usually taken from those bands, and is only rough.", "The change that spin–orbit coupling makes to the gap is from HSE06 made self-consistent with it.", "In our tests on 16 gaps under 4 eV, HSE06 with the coupling was 0.2 eV narrower than measured on average, and it can be 1 eV narrower in an ionic crystal.", "Coordinates of k are in the reciprocal axes of the conventional cell."], "values": {"band_gap_eV": 2.99, "gap_type": "indirect", "valence_top_at": "A", "conduction_bottom_at": "near k = (0.4, 0, 0)", "least_direct_gap_eV": 3.16, "least_direct_gap_at": "A", "band_gap_with_spin_orbit_eV": 2.8, "least_direct_gap_with_spin_orbit_eV": 3.05}, "structure": {"origin_choice": 2, "cell": {"a": 7.486, "c": 12.097}, "sites": [["Ga", "4c", 0.25, 0.75, 0.75], ["Ga", "4d", 0.25, 0.75, 0], ["Sb", "4e", 0.25, 0.25, 0.1241], ["S", "16k", 0.0847, 0.59, 0.6258]], "relaxed_in": "r²SCAN", "starting_structure": "a guess, made by putting other elements into another crystal's structure, and relaxing or resizing it with learned potentials"}, "ground_state": {"method": "r²SCAN", "program": "dft", "energy_above_hull_meV_per_atom": 0, "band_gap_eV": 2.55, "band_gap_with_spin_orbit_eV": 2.38, "magnetic_order": "none"}, "run_times": {"this_property": ["HSE06 single point with band energies (28 atoms, 18 k-points, bands at 9 k-points): 69 s on 32 vCPUs (AMD EPYC).", "HSE06 single point with band energies (28 atoms, 8 k-points, bands at 3 k-points): 48 s on 16 vCPUs (AMD EPYC).", "HSE06+SOC single point with band energies (28 atoms, 8 k-points, bands at 3 k-points): 12 min on 8 vCPUs (AMD EPYC).", "Together these used 2.4 vCPU-hours."]}}